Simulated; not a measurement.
{"formula": "NiPd2Pt2", "space_group": "I4/mmm", "property": "Bader charges", "method": {"name": "r²SCAN, with Bader's analysis of the density", "program": "our DFT code", "known_error": "In our tests on over 100 crystals, our DFT code's and VASP's mean charges of an element differed by 0.01 e in the median, and by about 0.3 e at most, in perchlorates, where our DFT code's match a calculation with all the electrons."}, "notes": ["A Bader charge is not an oxidation state: in a salt it's usually smaller, and in an alloy it also counts how the atoms share the space.", "Our own script averages the atoms' charges, and gives any maximum of the density on a bond between two like atoms of a non-metal or metalloid to those atoms.", "Electrons between the atoms, as in an electride, count as an atom's unless the density has a maximum there.", "The values leave out spin–orbit coupling.", "The remaining notes are on the crystal's structure and ground state.", "r²SCAN can give a metal moments that are too large, or that the real one lacks, and can choose the wrong order."], "structure": {"cell": {"a": 2.737, "c": 19.079}, "sites": [["Ni", "2a", 0, 0, 0], ["Pd", "4e", 0, 0, 0.1972], ["Pt", "4e", 0, 0, 0.4093]], "relaxed_in": "r²SCAN", "starting_structure": "a guess, made by putting other elements into another crystal's structure, and relaxing or resizing it with learned potentials"}, "values": {"mean_charges_e": {"Ni": 0.51, "Pd": 0.04, "Pt": -0.29}, "mean_basin_volumes_Å3": {"Ni": 9.6, "Pd": 14.6, "Pt": 16.3}}, "ground_state": {"method": "r²SCAN", "program": "our DFT code", "energy_above_hull_meV_per_atom": 0, "magnetic_order": "ferromagnetic"}, "run_times": {"this_property": ["Our DFT code, r²SCAN single point with Bader charges (5 atoms, 1,600 k-points, spin-polarised): 48 s on 4 vCPUs (AMD EPYC)."]}}